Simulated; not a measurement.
{"subject": "Diffusion of Al along the Σ5 (210)[001] symmetric tilt boundary of Rh (fcc)", "series": ["Solutes and the host's own atoms diffusing along the Σ5 (210)[001] symmetric tilt boundary of Rh (fcc), in which the moving element changes", "Diffusion of Al along grain boundaries of Rh (fcc), in which the boundary changes", "Diffusion of Al along the Σ5 (210)[001] symmetric tilt boundary of metals, in which the host changes"], "method": "Plane-wave PAW r²SCAN, at a cutoff of 450 eV, with no spin–orbit coupling, zero-point energy, tunnelling or entropy. The periodic cell has 150 sites and one defect, 8.5 Å from its images. Its size is fixed, as are the atoms at its second boundary, 13.1 Å away. The perfect crystal's cell has 108 sites, and meshes that are about as dense. A learned potential proposed the defect's forms and the hops between them, some of several atoms at once, within about 4.5 Å of the boundary. An optimiser of ours then relaxed on r²SCAN's forces the forms that might be lowest, and the forms and saddles of the lowest routes, aiming at 0.03 eV/Å, on 5 k-points and with a Gaussian smearing of 0.25 eV. Those runs had no spin. It passed by those of the host's hops that the potential, corrected by the case's DFT results, put about 0.3 eV or more under their route's top. Hops in which atoms pass from site to site in a ring round the cell were left out. Each relaxed hop was traced from end to end, in steps that move no atom by more than about 1 Å, so a short one may have no points but its ends and its top. No frequencies were calculated. Each energy is a single point on 25 k-points, with a search for lower electronic states, extrapolated from a smearing of 0.15 eV. There the program solves a few k-points and interpolates to the rest, and the search's trials take a coarser mesh. The other methods are such single points on r²SCAN's deciding structures, on 25 k-points, scaled to their own volume of Rh: PBEsol (360 eV, lengths × 0.9943) and RPBE (360 eV, lengths × 1.0142). Lengths, charges and moments are r²SCAN's. A route is a chain of hops that carries Al on without end, at least partly along the named direction, and its migration barrier is its highest point over that defect's lowest form. A guest and its vacancy or extra atom travel together, within about half the cell's width, so routes on which they part are left out. Each activation energy counts from the lowest state in its own cell, so where the boundary binds the mover it can have a higher one than the crystal and still carry more. An activation energy adds the cost of forming that defect from the lowest state of Al in the same cell, with the host's atoms taken from or given to the perfect crystal.", "known_errors": "In random cases without a gap, a second search, twice as hard and on another potential, changed the easiest direction's value by 0.03 eV on average (2% of the mean value), and by over 0.1 eV in 4 of 32, and the other direction's by 0.02 eV on average (1% of the mean value), and by over 0.1 eV in 3 of 32. In tests, mostly of metals' grain boundaries, a new search in a cell of about twice the area changed the easiest direction's value by 0.15 eV on average (8% of the mean value), and by over 0.1 eV in 7 of 12, and the other direction's by 0.13 eV on average (6% of the mean value), and by over 0.1 eV in 3 of 11. One ordered boundary or interface at 0 K isn't a real one, which is more disordered and has many routes.", "lab_check": "This sort missed its lab check, of activation energies in metals. Differences between guests in one metal were off by 0.41 eV, or 148% of their measured size. Differences between metals' self-diffusion were off by 0.50 eV, or 54% of their measured size. Most guests' measurements are of the triple product, which includes segregation, and were compared with the route's top over the guest in the perfect crystal. The median of three of our higher-energy boundaries stood for a polycrystal. Each was taken in its easiest direction, though a real polycrystal needs the harder ones too.", "clean_boundary": {"method": "r²SCAN", "crystal": "fcc", "sigma": 5, "disorientation_deg": 36.87, "energy_J_m2": 1.457, "excess_volume_A": 0.38, "work_of_separation_J_m2": 4.15, "roomiest_hole_radius_A": 2.2, "roomiest_hole_radius_in_the_bulk_A": 1.9, "repeat_in_coincidence_cells": 1, "found_by": "A search of 1,798 trials on interatomic potentials, ranked by the learned PET-MAD, varied the grains' slide, the boundary's number of atoms and its repeat, at the crystal's composition. r²SCAN relaxed the lowest candidates, and this is the lowest of those that ended soundly, or the simplest that ties with it."}, "in_the_perfect_crystal": [{"defect": "Al on a site", "searched": {"PET-MAD": {"starts": 5, "forms": 1}, "r²SCAN": {"forms": 1}}, "forms": [{"form": "A", "Al": {"neighbours_A": {"Rh": [2.68, 2.68, 2.68, 2.68, 2.68, 2.68, 2.68, 2.68, 2.68, 2.68, 2.68, 2.68]}, "next_atom_beyond_those_A": 3.79, "Voronoi_volume_A3": 13.6, "from_the_nearest_Rh_site_A": 0.0, "Bader_charge_e": 2.12}, "over_the_lowest_form_eV": {"r²SCAN": 0.0}}], "lowest_form_over_the_lowest_state_of_Al_here_eV": {"r²SCAN": 0.0, "PBEsol": 0.0, "RPBE": 0.0}}, {"defect": "Al in place of Rh, with one Rh vacancy", "searched": {"PET-MAD": {"starts": 20, "forms": 4, "paths": 9}, "r²SCAN": {"forms": 3, "paths": 2}}, "forms": [{"form": "A", "Al": {"neighbours_A": {"Rh": [2.66, 2.66, 2.66, 2.66, 2.68, 2.68, 2.68, 2.69, 2.69, 2.7, 2.7, 2.74]}, "next_atom_beyond_those_A": 3.76, "Voronoi_volume_A3": 13.7, "from_the_nearest_Rh_site_A": 0.05, "Bader_charge_e": 2.12}, "emptiest_Rh_site_before_it_was_emptied": {"neighbours_A": {"Rh": [2.69, 2.69, 2.69, 2.69, 2.69, 2.69, 2.69, 2.69, 2.69, 2.69, 2.69, 2.69]}, "next_atom_beyond_those_A": 3.8, "Voronoi_volume_A3": 13.7}, "nearest_atom_to_that_site_now_A": 2.64, "Al_to_that_A": 5.33, "over_the_lowest_form_eV": {"r²SCAN": 0.0}}, {"form": "B", "Al": {"neighbours_A": {"Rh": [2.63, 2.63, 2.63, 2.64, 2.67, 2.67, 2.71, 2.71, 2.71, 2.71, 2.74]}, "next_atom_beyond_those_A": 3.72, "Voronoi_volume_A3": 14.6, "from_the_nearest_Rh_site_A": 0.06, "Bader_charge_e": 2.07}, "emptiest_Rh_site_before_it_was_emptied": {"neighbours_A": {"Rh": [2.69, 2.69, 2.69, 2.69, 2.69, 2.69, 2.69, 2.69, 2.69, 2.69, 2.69, 2.69]}, "next_atom_beyond_those_A": 3.8, "Voronoi_volume_A3": 13.7}, "nearest_atom_to_that_site_now_A": 2.62, "Al_to_that_A": 2.62, "over_the_lowest_form_eV": {"r²SCAN": 0.07}}], "lowest_form_over_the_lowest_state_of_Al_here_eV": {"r²SCAN": 1.77, "PBEsol": 2.0, "RPBE": 1.66}, "main_hops": [{"hop": 1, "between_forms": ["B", "B"], "atoms_that_move_A": [["Al", 2.56]], "Al_at_the_top": {"neighbours_A": {"Rh": [2.4, 2.4, 2.4, 2.4]}, "next_atom_beyond_those_A": 2.94, "Voronoi_volume_A3": 16.8, "Bader_charge_e": 2.07}, "top_over_its_two_ends_eV": {"r²SCAN": [0.75, 0.75]}, "top_over_the_lowest_form_eV": {"r²SCAN": 0.82}}, {"hop": 2, "between_forms": ["B", "B"], "atoms_that_move_A": [["Rh", 2.62]], "Rh_at_the_top": {"neighbours_A": {"Al": [2.39], "Rh": [2.44, 2.48, 2.57, 2.79, 2.8, 3.04, 3.04]}, "next_atom_beyond_those_A": 3.39, "Voronoi_volume_A3": 17.2, "Bader_charge_e": -0.33}, "top_over_its_two_ends_eV": {"r²SCAN": [1.63, 1.63]}, "top_over_the_lowest_form_eV": {"r²SCAN": 1.7}}], "lowest_route_in_any_direction": {"hops_in_a_repeat": 4, "repeat_A": 2.69, "highest_hop": 2, "migration_barrier_eV": {"r²SCAN": 1.7, "PBEsol": 1.81, "RPBE": 1.55}}}, {"defect": "Al as an interstitial, or on a site beside an interstitial Rh atom", "not_calculated": "The learned potential put this defect's forms, and any routes that it found, over 1 eV above another's."}], "at_the_boundary": [{"defect": "Al on a site", "searched": {"PET-MAD": {"starts": 27, "forms": 11}, "r²SCAN": {"forms": 3}}, "forms": [{"form": "A", "Al": {"height_A": 1.27, "neighbours_A": {"Rh": [2.36, 2.53, 2.55, 2.55, 2.62, 2.62, 2.65, 2.73, 2.87, 2.87]}, "next_atom_beyond_those_A": 3.59, "Voronoi_volume_A3": 14.1, "from_the_nearest_Rh_site_A": 0.07, "Bader_charge_e": 2.07}, "over_the_lowest_form_eV": {"r²SCAN": 0.0}}], "lowest_form_over_the_lowest_state_of_Al_here_eV": {"r²SCAN": 0.0, "PBEsol": 0.0, "RPBE": 0.0}}, {"defect": "Al in place of Rh, with one Rh vacancy", "searched": {"PET-MAD": {"starts": 252, "forms": 238, "paths": 750}, "r²SCAN": {"forms": 32, "paths": 18, "further_tops_looked_at": 20}}, "forms": [{"form": "A", "Al": {"height_A": 1.26, "neighbours_A": {"Rh": [2.35, 2.51, 2.53, 2.54, 2.61, 2.62, 2.66, 2.72, 2.86, 2.88]}, "next_atom_beyond_those_A": 3.58, "Voronoi_volume_A3": 14.0, "from_the_nearest_Rh_site_A": 0.08, "Bader_charge_e": 2.09}, "emptiest_Rh_site_before_it_was_emptied": {"height_A": 1.15, "neighbours_A": {"Rh": [2.37, 2.58, 2.58, 2.6, 2.6, 2.65, 2.65, 2.78, 2.78, 2.85]}, "next_atom_beyond_those_A": 3.63, "Voronoi_volume_A3": 14.3}, "nearest_atom_to_that_site_now_A": 2.08, "Al_to_that_A": 4.5, "over_the_lowest_form_eV": {"r²SCAN": 0.0}}, {"form": "B", "Al": {"height_A": 1.27, "neighbours_A": {"Rh": [2.35, 2.51, 2.54, 2.54, 2.62, 2.62, 2.65, 2.73, 2.86, 2.87]}, "next_atom_beyond_those_A": 3.57, "Voronoi_volume_A3": 14.0, "from_the_nearest_Rh_site_A": 0.08, "Bader_charge_e": 2.08}, "emptiest_Rh_site_before_it_was_emptied": {"height_A": 1.15, "neighbours_A": {"Rh": [2.37, 2.58, 2.58, 2.6, 2.6, 2.65, 2.65, 2.78, 2.78, 2.85]}, "next_atom_beyond_those_A": 3.63, "Voronoi_volume_A3": 14.3}, "nearest_atom_to_that_site_now_A": 2.08, "Al_to_that_A": 5.14, "over_the_lowest_form_eV": {"r²SCAN": 0.02}}, {"form": "C", "Al": {"height_A": 1.27, "neighbours_A": {"Rh": [2.35, 2.49, 2.54, 2.55, 2.61, 2.63, 2.65, 2.75, 2.86, 2.86]}, "next_atom_beyond_those_A": 3.57, "Voronoi_volume_A3": 13.9, "from_the_nearest_Rh_site_A": 0.07, "Bader_charge_e": 2.08}, "emptiest_Rh_site_before_it_was_emptied": {"height_A": 1.22, "neighbours_A": {"Rh": [2.37, 2.59, 2.59, 2.6, 2.61, 2.64, 2.64, 2.79, 2.83, 2.83]}, "next_atom_beyond_those_A": 3.64, "Voronoi_volume_A3": 14.4}, "nearest_atom_to_that_site_now_A": 2.08, "Al_to_that_A": 3.8, "over_the_lowest_form_eV": {"r²SCAN": 0.09}}, {"form": "D", "Al": {"height_A": 1.19, "neighbours_A": {"Rh": [2.35, 2.49, 2.54, 2.55, 2.61, 2.62, 2.64, 2.79, 2.82, 2.83]}, "next_atom_beyond_those_A": 3.57, "Voronoi_volume_A3": 13.9, "from_the_nearest_Rh_site_A": 0.09, "Bader_charge_e": 2.08}, "emptiest_Rh_site_before_it_was_emptied": {"height_A": 1.15, "neighbours_A": {"Rh": [2.37, 2.58, 2.58, 2.6, 2.6, 2.65, 2.65, 2.78, 2.78, 2.85]}, "next_atom_beyond_those_A": 3.63, "Voronoi_volume_A3": 14.3}, "nearest_atom_to_that_site_now_A": 2.08, "Al_to_that_A": 3.8, "over_the_lowest_form_eV": {"r²SCAN": 0.09}}, {"form": "E", "Al": {"height_A": 1.67, "neighbours_A": {"Rh": [2.62, 2.63, 2.63, 2.65, 2.68, 2.71, 2.72, 2.88, 2.91, 2.92]}, "next_atom_beyond_those_A": 3.38, "Voronoi_volume_A3": 16.4, "from_the_nearest_Rh_site_A": 0.25, "Bader_charge_e": 1.93}, "emptiest_Rh_site_before_it_was_emptied": {"height_A": 1.22, "neighbours_A": {"Rh": [2.37, 2.59, 2.59, 2.6, 2.61, 2.64, 2.64, 2.79, 2.83, 2.83]}, "next_atom_beyond_those_A": 3.64, "Voronoi_volume_A3": 14.4}, "nearest_atom_to_that_site_now_A": 2.09, "Al_to_that_A": 2.45, "over_the_lowest_form_eV": {"r²SCAN": 0.26}}, {"form": "F", "Al": {"height_A": 1.67, "neighbours_A": {"Rh": [2.61, 2.61, 2.62, 2.62, 2.67, 2.68, 2.83, 2.89, 2.89, 2.9]}, "next_atom_beyond_those_A": 3.38, "Voronoi_volume_A3": 16.1, "from_the_nearest_Rh_site_A": 0.23, "Bader_charge_e": 1.93}, "emptiest_Rh_site_before_it_was_emptied": {"height_A": 1.22, "neighbours_A": {"Rh": [2.37, 2.59, 2.59, 2.6, 2.61, 2.64, 2.64, 2.79, 2.83, 2.83]}, "next_atom_beyond_those_A": 3.64, "Voronoi_volume_A3": 14.4}, "nearest_atom_to_that_site_now_A": 2.07, "Al_to_that_A": 2.46, "over_the_lowest_form_eV": {"r²SCAN": 0.27}}, {"form": "G", "Al": {"height_A": 2.65, "neighbours_A": {"Rh": [2.53, 2.59, 2.62, 2.64, 2.68, 2.69, 2.74, 2.77, 2.78, 2.8, 2.82]}, "next_atom_beyond_those_A": 3.62, "Voronoi_volume_A3": 14.9, "from_the_nearest_Rh_site_A": 0.16, "Bader_charge_e": 2.03}, "emptiest_Rh_site_before_it_was_emptied": {"height_A": 1.22, "neighbours_A": {"Rh": [2.37, 2.59, 2.59, 2.6, 2.61, 2.64, 2.64, 2.79, 2.83, 2.83]}, "next_atom_beyond_those_A": 3.64, "Voronoi_volume_A3": 14.4}, "nearest_atom_to_that_site_now_A": 2.09, "Al_to_that_A": 2.44, "over_the_lowest_form_eV": {"r²SCAN": 0.3}}, {"form": "H", "Al": {"height_A": 1.8, "neighbours_A": {"Rh": [2.57, 2.62, 2.64, 2.7, 2.71, 2.71, 2.72, 2.76, 2.76, 2.77, 2.77]}, "next_atom_beyond_those_A": 3.56, "Voronoi_volume_A3": 14.9, "from_the_nearest_Rh_site_A": 0.08, "Bader_charge_e": 2.02}, "emptiest_Rh_site_before_it_was_emptied": {"height_A": 1.22, "neighbours_A": {"Rh": [2.37, 2.59, 2.59, 2.6, 2.61, 2.64, 2.64, 2.79, 2.83, 2.83]}, "next_atom_beyond_those_A": 3.64, "Voronoi_volume_A3": 14.4}, "nearest_atom_to_that_site_now_A": 2.09, "Al_to_that_A": 4.62, "over_the_lowest_form_eV": {"r²SCAN": 0.43}}, {"form": "I", "Al": {"height_A": 1.38, "neighbours_A": {"Rh": [2.42, 2.49, 2.51, 2.52, 2.62, 2.67, 2.87, 2.9, 3.03]}, "next_atom_beyond_those_A": 3.29, "Voronoi_volume_A3": 15.8, "from_the_nearest_Rh_site_A": 0.34, "Bader_charge_e": 2.0}, "emptiest_Rh_site_before_it_was_emptied": {"height_A": 2.78, "neighbours_A": {"Rh": [2.59, 2.59, 2.67, 2.67, 2.67, 2.69, 2.7, 2.71, 2.71, 2.72, 2.72, 2.88]}, "next_atom_beyond_those_A": 3.76, "Voronoi_volume_A3": 13.8}, "nearest_atom_to_that_site_now_A": 2.26, "Al_to_that_A": 2.26, "over_the_lowest_form_eV": {"r²SCAN": 0.47}}, {"form": "J", "Al": {"height_A": 1.3, "neighbours_A": {"Rh": [2.36, 2.48, 2.48, 2.54, 2.71, 2.71, 2.78, 2.78, 2.94]}, "next_atom_beyond_those_A": 3.46, "Voronoi_volume_A3": 15.6, "from_the_nearest_Rh_site_A": 0.18, "Bader_charge_e": 2.0}, "emptiest_Rh_site_before_it_was_emptied": {"height_A": 1.87, "neighbours_A": {"Rh": [2.61, 2.64, 2.64, 2.7, 2.71, 2.71, 2.73, 2.74, 2.74, 2.76, 2.76]}, "next_atom_beyond_those_A": 3.66, "Voronoi_volume_A3": 15.0}, "nearest_atom_to_that_site_now_A": 2.44, "Al_to_that_A": 2.44, "over_the_lowest_form_eV": {"r²SCAN": 0.55}}], "lowest_form_over_the_lowest_state_of_Al_here_eV": {"r²SCAN": 1.15, "PBEsol": 1.25, "RPBE": 1.04}, "main_hops": [{"hop": 1, "between_forms": ["F", "J"], "atoms_that_move_A": [["Al", 2.29]], "Al_at_the_top": {"height_A": 1.33, "neighbours_A": {"Rh": [2.41, 2.41, 2.47, 2.47, 2.52]}, "next_atom_beyond_those_A": 2.98, "Voronoi_volume_A3": 17.3, "Bader_charge_e": 2.0}, "top_over_its_two_ends_eV": {"r²SCAN": [0.42, 0.13]}, "top_over_the_lowest_form_eV": {"r²SCAN": 0.69}}, {"hop": 2, "between_forms": ["G", "I"], "atoms_that_move_A": [["Al", 2.11]], "Al_at_the_top": {"height_A": 1.87, "neighbours_A": {"Rh": [2.39, 2.44, 2.47, 2.48, 2.68, 2.93, 2.94, 3.0]}, "next_atom_beyond_those_A": 3.4, "Voronoi_volume_A3": 16.5, "Bader_charge_e": 2.01}, "top_over_its_two_ends_eV": {"r²SCAN": [0.43, 0.26]}, "top_over_the_lowest_form_eV": {"r²SCAN": 0.73}}, {"hop": 3, "between_forms": ["I", "C"], "atoms_that_move_A": [["Rh", 2.23]], "Rh_at_the_top": {"height_A": 1.76, "neighbours_A": {"Rh": [2.46, 2.47, 2.52, 2.57, 2.71], "Al": [2.65]}, "next_atom_beyond_those_A": 3.05, "Voronoi_volume_A3": 16.7, "Bader_charge_e": -0.17}, "top_over_its_two_ends_eV": {"r²SCAN": [0.79, 1.18]}, "top_over_the_lowest_form_eV": {"r²SCAN": 1.27}}, {"hop": 4, "between_forms": ["one that isn't listed", "H"], "atoms_that_move_A": [["Rh", 2.61]], "Rh_at_the_top": {"height_A": 1.19, "neighbours_A": {"Rh": [2.41, 2.51, 2.56, 2.6, 2.8, 2.81]}, "next_atom_beyond_those_A": 3.1, "Voronoi_volume_A3": 17.8, "Bader_charge_e": 0.03}, "top_over_the_lowest_form_eV": {"r²SCAN": 1.34}}, {"hop": 5, "between_forms": ["C", "one that isn't listed"], "atoms_that_move_A": [["Rh", 2.39]], "Rh_at_the_top": {"height_A": 1.4, "neighbours_A": {"Rh": [2.45, 2.47, 2.54, 2.55, 2.57]}, "next_atom_beyond_those_A": 2.95, "Voronoi_volume_A3": 17.6, "Bader_charge_e": 0.03}, "top_over_the_lowest_form_eV": {"r²SCAN": 1.35}}, {"hop": 6, "between_forms": ["H", "E"], "atoms_that_move_A": [["Rh", 2.58], ["Rh", 2.57]], "Rh_at_the_top": {"height_A": 1.15, "neighbours_A": {"Rh": [2.45, 2.47, 2.48, 2.6, 2.63, 2.71, 2.74]}, "next_atom_beyond_those_A": 3.02, "Voronoi_volume_A3": 15.4, "Bader_charge_e": -0.03}, "top_over_its_two_ends_eV": {"r²SCAN": [1.0, 1.17]}, "top_over_the_lowest_form_eV": {"r²SCAN": 1.43}}], "lowest_route_along_[001]": {"hops_in_a_repeat": 12, "repeat_A": {"[001]": 3.8, "[1-20]": 0.0}, "highest_hop": 3, "migration_barrier_eV": {"r²SCAN": 1.27, "PBEsol": 1.37, "RPBE": 1.19}}, "lowest_route_along_[1-20]": {"hops_in_a_repeat": 9, "repeat_A": {"[001]": 1.9, "[1-20]": 4.25}, "highest_hop": 6, "migration_barrier_eV": {"r²SCAN": 1.43, "PBEsol": 1.47, "RPBE": 1.31}}}, {"defect": "Al as an interstitial, or on a site beside an interstitial Rh atom", "searched": {"PET-MAD": {"starts": 155, "forms": 26, "paths": 337}, "r²SCAN": {"forms": 5, "paths": 6, "further_tops_looked_at": 8}}, "forms": [{"form": "A", "Al": {"height_A": 0.06, "neighbours_A": {"Rh": [2.31, 2.32, 2.45, 2.45, 2.46, 2.46, 2.48, 2.69, 2.69]}, "next_atom_beyond_those_A": 3.09, "Voronoi_volume_A3": 11.9, "from_the_nearest_Rh_site_A": 2.1, "Bader_charge_e": 2.19}, "over_the_lowest_form_eV": {"r²SCAN": 0.0}}, {"form": "B", "Al": {"height_A": 1.28, "neighbours_A": {"Rh": [2.42, 2.43, 2.44, 2.53, 2.59, 2.59, 2.69, 2.76, 2.79, 3.02]}, "next_atom_beyond_those_A": 3.15, "Voronoi_volume_A3": 13.7, "from_the_nearest_Rh_site_A": 0.24, "Bader_charge_e": 2.12}, "Rh_atom_farthest_off_a_site": {"height_A": 0.19, "neighbours_A": {"Rh": [2.34, 2.42, 2.49, 2.52, 2.55, 2.55, 2.7, 2.77, 2.87], "Al": [2.44]}, "next_atom_beyond_those_A": 3.31, "Voronoi_volume_A3": 12.5, "from_the_nearest_Rh_site_A": 2.01}, "Al_to_that_A": 2.44, "host_atoms_well_off_their_sites": 1, "over_the_lowest_form_eV": {"r²SCAN": 0.51}}, {"form": "C", "Al": {"height_A": 1.21, "neighbours_A": {"Rh": [2.42, 2.43, 2.45, 2.54, 2.57, 2.59, 2.66, 2.74, 2.87, 3.0, 3.09]}, "next_atom_beyond_those_A": 3.55, "Voronoi_volume_A3": 13.7, "from_the_nearest_Rh_site_A": 0.21, "Bader_charge_e": 2.12}, "Rh_atom_farthest_off_a_site": {"height_A": 0.07, "neighbours_A": {"Rh": [2.34, 2.42, 2.5, 2.5, 2.53, 2.55, 2.7, 2.76, 2.94], "Al": [2.45]}, "next_atom_beyond_those_A": 3.24, "Voronoi_volume_A3": 12.5, "from_the_nearest_Rh_site_A": 2.0}, "Al_to_that_A": 2.45, "host_atoms_well_off_their_sites": 1, "over_the_lowest_form_eV": {"r²SCAN": 0.58}}, {"form": "D", "Al": {"height_A": 0.03, "neighbours_A": {"Rh": [2.36, 2.36, 2.38, 2.38, 2.42, 2.43]}, "next_atom_beyond_those_A": 3.31, "Voronoi_volume_A3": 14.4, "from_the_nearest_Rh_site_A": 1.91, "Bader_charge_e": 2.13}, "host_atoms_well_off_their_sites": 2, "over_the_lowest_form_eV": {"r²SCAN": 1.16}}], "lowest_form_over_the_lowest_state_of_Al_here_eV": {"r²SCAN": 0.54, "PBEsol": 0.59, "RPBE": 0.48}, "main_hops": [{"hop": 1, "between_forms": ["A", "B"], "atoms_that_move_A": [["Al", 2.17], ["Rh", 2.14]], "Al_at_the_top": {"height_A": 0.54, "neighbours_A": {"Rh": [2.31, 2.37, 2.44, 2.54, 2.63, 2.64, 2.64, 2.67]}, "next_atom_beyond_those_A": 3.06, "Voronoi_volume_A3": 13.7, "Bader_charge_e": 2.09}, "top_over_its_two_ends_eV": {"r²SCAN": [1.12, 0.61]}, "top_over_the_lowest_form_eV": {"r²SCAN": 1.12}}, {"hop": 2, "between_forms": ["B", "B"], "atoms_that_move_A": [["Rh", 2.33], ["Rh", 2.33]], "Rh_at_the_top": {"height_A": 0.37, "neighbours_A": {"Al": [2.38], "Rh": [2.4, 2.45, 2.51, 2.64, 2.67, 2.72, 2.76]}, "next_atom_beyond_those_A": 3.04, "Voronoi_volume_A3": 14.2, "Bader_charge_e": -0.34}, "top_over_its_two_ends_eV": {"r²SCAN": [0.69, 0.69]}, "top_over_the_lowest_form_eV": {"r²SCAN": 1.2}}, {"hop": 3, "between_forms": ["D", "one that isn't listed"], "atoms_that_move_A": [["Al", 1.95]], "Al_at_the_top": {"height_A": 0.04, "neighbours_A": {"Rh": [2.24, 2.24, 2.46, 2.46]}, "next_atom_beyond_those_A": 2.79, "Voronoi_volume_A3": 13.9, "Bader_charge_e": 2.08}, "top_over_the_lowest_form_eV": {"r²SCAN": 1.63}}, {"hop": 4, "between_forms": ["one that isn't listed", "A"], "atoms_that_move_A": [["Rh", 1.73], ["Rh", 1.67]], "Rh_at_the_top": {"height_A": 0.79, "neighbours_A": {"Rh": [2.36, 2.47, 2.5, 2.57, 2.7, 2.7, 2.91]}, "next_atom_beyond_those_A": 3.21, "Voronoi_volume_A3": 16.3, "Bader_charge_e": 0.05}, "top_over_the_lowest_form_eV": {"r²SCAN": 1.7}}, {"hop": 5, "between_forms": ["D", "C"], "atoms_that_move_A": [["Al", 1.97], ["Rh", 1.73]], "Al_at_the_top": {"height_A": 0.83, "neighbours_A": {"Rh": [2.27, 2.32, 2.32, 2.48, 2.48, 2.62, 2.62]}, "next_atom_beyond_those_A": 3.07, "Voronoi_volume_A3": 13.4, "Bader_charge_e": 2.12}, "top_over_its_two_ends_eV": {"r²SCAN": [0.54, 1.12]}, "top_over_the_lowest_form_eV": {"r²SCAN": 1.7}}], "lowest_route_along_[001]": {"hops_in_a_repeat": 3, "repeat_A": {"[001]": 3.8, "[1-20]": 0.0}, "highest_hop": 2, "migration_barrier_eV": {"r²SCAN": 1.2, "PBEsol": 1.32, "RPBE": 1.12}}, "lowest_route_along_[1-20]": {"hops_in_a_repeat": 4, "repeat_A": {"[001]": 1.9, "[1-20]": 4.25}, "highest_hop": 5, "migration_barrier_eV": {"r²SCAN": 1.7, "PBEsol": 1.88, "RPBE": 1.6}}}], "result": {"in the perfect crystal": {"carried_in_r²SCAN_by": "Al in place of Rh, with one Rh vacancy", "activation_energy_eV": {"r²SCAN": 3.47, "PBEsol": 3.81, "RPBE": 3.21}}, "along [001]": {"carried_in_r²SCAN_by": "Al as an interstitial, or on a site beside an interstitial Rh atom", "activation_energy_eV": {"r²SCAN": 1.74, "PBEsol": 1.91, "RPBE": 1.6}}, "along [1-20]": {"carried_in_r²SCAN_by": "Al as an interstitial, or on a site beside an interstitial Rh atom", "activation_energy_eV": {"r²SCAN": 2.24, "PBEsol": 2.47, "RPBE": 2.08}}, "segregation_energy_eV_negative_if_bound": {"r²SCAN": -0.28, "PBEsol": -0.35, "RPBE": -0.27}, "easiest_top_over_the_lowest_state_in_the_perfect_crystal_eV": {"r²SCAN": 1.46, "PBEsol": 1.56, "RPBE": 1.33}, "easiest_direction_less_the_perfect_crystal_eV": {"r²SCAN": -1.73, "PBEsol": -1.9, "RPBE": -1.61}, "agreement": "The methods agree on the sign. In r²SCAN, PBEsol and RPBE the activation energy is lower along the boundary. They span 0.29 eV, or 15% of the largest.", "with_the_segregation_energy_counted": {"about": "That difference plus the segregation energy is the change in the activation energy of the flux of Al, while it's dilute and in equilibrium with the perfect crystal. A strongly bound one soon fills its sites, and then gains less.", "easiest_direction_less_the_perfect_crystal_eV": {"r²SCAN": -2.0, "PBEsol": -2.25, "RPBE": -1.88}, "agreement": "The methods agree on the sign. In r²SCAN, PBEsol and RPBE that flux has a lower activation energy along the boundary. They span 0.37 eV, or 16% of the largest."}, "log10_rates": {"about": "The common logarithm of (kT/h) exp(−E/kT), per second, with that activation energy as E. The prefactor is assumed, and entropies and correlation are left out, so it may be off by a few powers of ten.", "at_100_C": {"easiest direction": {"r²SCAN": -10.6, "PBEsol": -12.9, "RPBE": -8.7, "spread": 4.2}, "perfect crystal": {"r²SCAN": -34.0, "PBEsol": -38.6, "RPBE": -30.5, "spread": 8.1}}, "at_400_C": {"easiest direction": {"r²SCAN": 0.1, "PBEsol": -1.2, "RPBE": 1.2, "spread": 2.4}, "perfect crystal": {"r²SCAN": -12.8, "PBEsol": -15.4, "RPBE": -10.9, "spread": 4.5}}}}, "structures": {"of": "Al as an interstitial, or on a site beside an interstitial Rh atom, at the boundary, relaxed in r²SCAN", "cell_A": [[9.5016, -4.2492, 0.0], [0.0, 8.4984, 0.0], [0.0, 0.0, 26.248]], "boundary_at_z_A": 13.12, "symbols": "Rh Rh Rh Rh Rh Rh Rh Rh Rh Rh Rh Rh Rh Rh Rh Rh Rh Rh Rh Rh Rh Rh Rh Rh Rh Rh Rh Rh Rh Rh Rh Rh Rh Rh Rh Rh Rh Rh Rh Rh Rh Rh Rh Rh Rh Rh Rh Rh Rh Rh Rh Rh Rh Rh Rh Rh Rh Rh Rh Rh Rh Rh Rh Rh Rh Rh Rh Rh Rh Rh Rh Rh Rh Rh Rh Rh Rh Rh Rh Rh Rh Rh Rh Rh Rh Rh Rh Rh Rh Rh Rh Rh Rh Rh Rh Rh Rh Rh Rh Rh Rh Rh Rh Rh Rh Rh Rh Rh Rh Rh Rh Rh Rh Rh Rh Rh Rh Rh Rh Rh Rh Rh Rh Rh Rh Rh Rh Rh Rh Rh Rh Rh Rh Rh Rh Rh Rh Rh Rh Rh Rh Rh Rh Rh Rh Rh Rh Rh Rh Rh Al", "lowest_form_A": [[0.95, 2.61, 1.15], [2.85, 0.88, 1.79], [2.85, 0.83, 24.38], [0.95, 2.54, 25.02], [0.95, 0.02, 26.21], [4.75, 2.61, 1.15], [6.65, 0.88, 1.79], [6.65, 0.83, 24.38], [4.75, 2.54, 25.02], [4.75, 0.02, 26.21], [2.85, 6.86, 1.15], [4.75, 5.13, 1.79], [4.75, 5.08, 24.38], [2.85, 6.79, 25.02], [2.85, 4.27, 26.21], [8.55, 2.61, 1.15], [10.45, 0.88, 1.79], [10.45, 0.83, 24.38], [8.55, 2.54, 25.02], [8.55, 0.02, 26.21], [6.65, 6.86, 1.15], [8.55, 5.13, 1.79], [8.55, 5.08, 24.38], [6.65, 6.79, 25.02], [6.65, 4.27, 26.21], [-0.95, 3.43, 2.68], [0.95, 1.71, 3.57], [2.85, 0.02, 4.37], [-0.95, 2.57, 5.23], [0.95, 0.87, 6.11], [0.95, 3.43, 6.88], [2.85, 1.73, 7.78], [0.96, 0.03, 8.65], [0.94, 2.6, 9.42], [2.85, 0.87, 10.35], [-0.97, 3.42, 11.22], [0.83, 1.67, 11.86], [0.92, 4.23, 13.08], [0.86, 1.61, 14.31], [-0.96, 3.36, 14.95], [2.85, 0.81, 15.82], [0.94, 2.54, 16.75], [-0.94, 4.22, 17.54], [2.85, 1.68, 18.39], [0.95, 3.37, 19.28], [0.95, 0.81, 20.06], [-0.95, 2.51, 20.94], [0.95, 4.21, 21.81], [0.95, 1.65, 22.6], [-0.95, 3.38, 23.48], [2.85, 3.43, 2.68], [4.75, 1.71, 3.57], [6.65, 0.02, 4.37], [2.85, 2.57, 5.23], [4.75, 0.87, 6.11], [4.75, 3.43, 6.88], [6.66, 1.73, 7.76], [4.75, 0.03, 8.65], [4.76, 2.59, 9.42], [6.69, 0.85, 10.28], [2.85, 3.49, 11.05], [4.87, 1.67, 11.86], [4.78, 4.23, 13.08], [4.84, 1.61, 14.31], [2.85, 3.42, 15.12], [6.68, 0.8, 15.88], [4.76, 2.54, 16.75], [2.85, 4.24, 17.6], [6.65, 1.67, 18.4], [4.75, 3.37, 19.28], [4.75, 0.81, 20.06], [2.85, 2.51, 20.94], [4.75, 4.21, 21.81], [4.75, 1.65, 22.6], [2.85, 3.38, 23.48], [0.95, 7.68, 2.68], [2.85, 5.96, 3.56], [4.75, 4.27, 4.36], [0.95, 6.82, 5.23], [2.85, 5.13, 6.08], [2.85, 7.68, 6.9], [4.75, 5.99, 7.76], [2.85, 4.3, 8.56], [2.85, 6.85, 9.45], [4.76, 5.13, 10.31], [0.94, 7.65, 11.23], [2.85, 5.94, 11.89], [2.85, 8.38, 13.11], [2.85, 5.87, 14.28], [0.94, 7.6, 14.94], [4.76, 5.07, 15.86], [2.85, 6.79, 16.72], [0.95, 8.47, 17.52], [4.75, 5.93, 18.4], [2.85, 7.62, 19.27], [2.85, 5.07, 20.09], [0.95, 6.76, 20.94], [2.85, 8.46, 21.8], [2.85, 5.9, 22.6], [0.95, 7.63, 23.48], [6.65, 3.43, 2.68], [8.55, 1.71, 3.56], [10.45, 0.02, 4.36], [6.65, 2.57, 5.23], [8.56, 0.87, 6.1], [8.55, 3.44, 6.89], [10.45, 1.74, 7.76], [8.56, 0.03, 8.62], [8.56, 2.59, 9.43], [10.44, 0.88, 10.31], [6.67, 3.42, 11.22], [8.55, 1.69, 11.89], [8.54, 4.22, 13.09], [8.55, 1.63, 14.28], [6.66, 3.36, 14.95], [10.44, 0.82, 15.86], [8.55, 2.53, 16.73], [6.64, 4.22, 17.54], [10.45, 1.68, 18.4], [8.55, 3.37, 19.27], [8.56, 0.81, 20.06], [6.65, 2.51, 20.94], [8.55, 4.21, 21.8], [8.55, 1.65, 22.6], [6.65, 3.38, 23.48], [4.75, 7.68, 2.68], [6.65, 5.96, 3.56], [8.55, 4.27, 4.37], [4.75, 6.82, 5.23], [6.65, 5.12, 6.1], [6.65, 7.68, 6.89], [8.55, 5.98, 7.76], [6.64, 4.28, 8.62], [6.65, 6.84, 9.44], [8.52, 5.1, 10.28], [4.76, 7.65, 11.23], [6.66, 5.94, 11.89], [6.66, 8.47, 13.09], [6.65, 5.88, 14.28], [4.76, 7.6, 14.94], [8.52, 5.05, 15.88], [6.65, 6.78, 16.73], [4.75, 8.47, 17.52], [8.55, 5.92, 18.4], [6.65, 7.62, 19.27], [6.65, 5.06, 20.06], [4.75, 6.76, 20.94], [6.65, 8.46, 21.8], [6.65, 5.9, 22.6], [4.75, 7.63, 23.49], [2.85, 2.36, 13.07]], "top_of_the_easiest_route_A": [[0.95, 2.61, 1.15], [2.85, 0.88, 1.79], [2.85, 0.83, 24.38], [0.95, 2.54, 25.02], [0.95, 0.02, 26.21], [4.75, 2.61, 1.15], [6.65, 0.88, 1.79], [6.65, 0.83, 24.38], [4.75, 2.54, 25.02], [4.75, 0.02, 26.21], [2.85, 6.86, 1.15], [4.75, 5.13, 1.79], [4.75, 5.08, 24.38], [2.85, 6.79, 25.02], [2.85, 4.27, 26.21], [8.55, 2.61, 1.15], [10.45, 0.88, 1.79], [10.45, 0.83, 24.38], [8.55, 2.54, 25.02], [8.55, 0.02, 26.21], [6.65, 6.86, 1.15], [8.55, 5.13, 1.79], [8.55, 5.08, 24.38], [6.65, 6.79, 25.02], [6.65, 4.27, 26.21], [-0.95, 3.41, 2.68], [0.95, 1.67, 3.56], [2.85, -0.02, 4.36], [-0.96, 2.51, 5.22], [0.95, 0.8, 6.1], [0.95, 3.36, 6.86], [2.85, 1.63, 7.75], [0.95, -0.08, 8.64], [0.95, 2.5, 9.39], [2.9, 0.7, 10.29], [-0.95, 3.26, 11.26], [0.95, 4.39, 13.13], [-0.3, 1.95, 13.5], [-1.03, 3.6, 15.08], [2.85, 0.94, 15.84], [0.95, 2.66, 16.67], [-0.94, 4.35, 17.56], [2.84, 1.78, 18.38], [0.95, 3.46, 19.25], [0.95, 0.89, 20.04], [-0.95, 2.57, 20.93], [0.95, 4.26, 21.79], [0.95, 1.68, 22.59], [-0.95, 3.4, 23.48], [2.85, 3.41, 2.68], [4.75, 1.67, 3.56], [6.65, -0.02, 4.36], [2.85, 2.51, 5.22], [4.75, 0.79, 6.09], [4.75, 3.34, 6.9], [6.65, 1.63, 7.76], [4.78, -0.1, 8.59], [4.74, 2.46, 9.44], [6.64, 0.74, 10.31], [2.85, 3.26, 11.25], [4.75, 1.53, 11.89], [4.77, 4.24, 13.06], [4.8, 1.81, 14.28], [2.93, 3.6, 15.08], [6.63, 0.96, 15.88], [4.76, 2.67, 16.75], [2.84, 4.35, 17.56], [6.66, 1.79, 18.4], [4.75, 3.47, 19.27], [4.75, 0.9, 20.06], [2.85, 2.57, 20.93], [4.75, 4.26, 21.8], [4.75, 1.69, 22.59], [2.85, 3.4, 23.48], [0.95, 7.66, 2.69], [2.85, 5.92, 3.56], [4.75, 4.23, 4.36], [0.95, 6.76, 5.23], [2.85, 5.05, 6.1], [2.85, 7.59, 6.9], [4.75, 5.88, 7.76], [2.86, 4.16, 8.64], [2.85, 6.71, 9.43], [4.76, 4.99, 10.31], [0.95, 7.46, 11.2], [2.87, 5.77, 11.86], [2.99, 8.2, 12.92], [2.86, 6.03, 14.27], [0.95, 7.82, 14.86], [4.77, 5.21, 15.88], [2.84, 6.92, 16.71], [0.95, 8.6, 17.47], [4.74, 6.04, 18.4], [2.85, 7.71, 19.27], [2.85, 5.15, 20.08], [0.95, 6.83, 20.94], [2.85, 8.51, 21.8], [2.85, 5.94, 22.6], [0.95, 7.65, 23.49], [6.65, 3.41, 2.68], [8.55, 1.67, 3.56], [10.45, -0.02, 4.36], [6.65, 2.51, 5.23], [8.55, 0.8, 6.1], [8.55, 3.34, 6.9], [10.45, 1.62, 7.78], [8.54, -0.09, 8.64], [8.55, 2.46, 9.43], [10.45, 0.7, 10.32], [6.61, 3.27, 11.18], [8.53, 1.53, 11.86], [8.41, 3.96, 12.92], [8.54, 1.78, 14.27], [6.65, 3.49, 14.94], [10.45, 0.96, 15.84], [8.56, 2.67, 16.71], [6.66, 4.34, 17.54], [10.45, 1.79, 18.4], [8.56, 3.46, 19.27], [8.56, 0.9, 20.07], [6.65, 2.58, 20.94], [8.55, 4.26, 21.8], [8.55, 1.69, 22.6], [6.65, 3.4, 23.49], [4.75, 7.66, 2.68], [6.65, 5.92, 3.56], [8.55, 4.23, 4.36], [4.75, 6.76, 5.23], [6.65, 5.04, 6.09], [6.66, 7.59, 6.9], [8.56, 5.88, 7.75], [6.62, 4.15, 8.59], [6.67, 6.71, 9.44], [8.5, 4.95, 10.29], [4.79, 7.52, 11.18], [6.65, 5.78, 11.89], [6.63, 8.49, 13.06], [6.6, 6.05, 14.28], [4.75, 7.74, 14.94], [8.55, 5.19, 15.85], [6.64, 6.92, 16.75], [4.75, 8.59, 17.53], [8.56, 6.02, 18.38], [6.65, 7.72, 19.27], [6.65, 5.14, 20.06], [4.75, 6.83, 20.94], [6.65, 8.51, 21.8], [6.65, 5.94, 22.59], [4.75, 7.65, 23.49], [2.21, 1.96, 13.49], [0.95, 1.42, 11.54]]}, "run_times": ["search for forms and paths on the learned potential PET-MAD, 26 runs (107 to 151 atoms): 2 to 1,691 s each on 8 vCPUs (AMD EPYC, AMD EPYC 9755, Intel Xeon).", "search for forms and paths on the learned potential PET-MAD, 3 runs (149 to 151 atoms): 34 to 3,928 s each on 16 vCPUs (AMD EPYC, AMD EPYC 9755).", "r²SCAN relaxations of forms, paths and saddles in the DFT code, 64 runs (149 to 151 atoms): 190 to 2,517 s each on 16 vCPUs (AMD EPYC, Intel Xeon).", "r²SCAN single point, with a search for lower electronic states, in the DFT code, 31 runs (107 to 151 atoms): 33 to 83 s each on one H100.", "PBEsol stresses of the perfect crystal, for its lattice, in the DFT code (1 atoms): 6 s on 16 vCPUs (AMD EPYC).", "PBEsol single point, with a search for lower electronic states, in the DFT code, 9 runs (149 to 151 atoms): 26 to 49 s each on one H100.", "RPBE stresses of the perfect crystal, for its lattice, in the DFT code (1 atoms): 5 s on 16 vCPUs (AMD EPYC).", "RPBE single point, with a search for lower electronic states, in the DFT code, 9 runs (149 to 151 atoms): 27 to 36 s each on one H100.", "r²SCAN relaxations of forms, paths and saddles in the DFT code, 12 runs (149 atoms): 10 to 27 s each on one H100.", "force constants on the learned potential PET-MAD, from which DFT's optimiser starts, 9 runs (149 atoms): 56 to 92 s each on 8 vCPUs (AMD EPYC 9755).", "r²SCAN single point, with a search for lower electronic states, in the DFT code, 2 runs (108 to 150 atoms): 39 to 61 s each on one H200.", "PBEsol single point, with a search for lower electronic states, in the DFT code (150 atoms): 33 s on one H200.", "RPBE single point, with a search for lower electronic states, in the DFT code (150 atoms): 27 s on one H200.", "r²SCAN relaxations of forms, paths and saddles in the DFT code, 5 runs (107 to 108 atoms): 443 to 1,159 s each on 8 vCPUs (Intel Xeon).", "PBEsol single point, with a search for lower electronic states, in the DFT code, 4 runs (107 to 108 atoms): 139 to 449 s each on 8 vCPUs (AMD EPYC, AMD EPYC 9755, Intel Xeon).", "RPBE single point, with a search for lower electronic states, in the DFT code, 4 runs (107 to 108 atoms): 259 to 622 s each on 8 vCPUs (AMD EPYC, Intel Xeon)."]}